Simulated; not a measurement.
{"subject": "Segregation of Ga to the Σ13 (320)[001] symmetric tilt boundary of Cu (fcc)", "series": ["Guests at the Σ13 (320)[001] symmetric tilt boundary of Cu (fcc), in which the guest changes", "Ga at the grain boundaries of Cu (fcc), in which the boundary changes", "Ga at the Σ13 (320)[001] symmetric tilt boundary of fcc metals, in which the host changes"], "method": "Plane-wave PAW r²SCAN, at a cutoff of 450 eV, with no spin–orbit coupling, zero-point energy or entropy. The periodic cell has 150 sites and one guest for every 0.69 nm² of the boundary, 8.4 Å from its images. Its size is fixed, and its second boundary, whose atoms are held, is 12.6 Å away. The learned potential PET-MAD proposed forms at the boundary from 23 starts. r²SCAN relaxed 6 of those forms, mostly the likeliest to be lowest. The perfect crystal, in a cell of 108 sites, was searched likewise. The starts had the guest both on sites and in holes, and an atom that it replaces goes to the perfect crystal. A guest beside a vacancy wasn't tried, and a large one may lie lower there. Relaxations ran to 0.015 eV/Å, looser than the program's default, on 6 k-points with a Gaussian smearing of 0.25 eV. Each energy is a single point on 35 k-points, at a smearing of 0.15 eV, with a search for lower electronic states, extrapolated to no smearing. In those the program solves a few k-points and interpolates to the rest, which isn't its default, and the search's trials take a coarser mesh. The other cells' meshes are about as dense. The other methods are such single points on r²SCAN's lowest structures, scaled to their own volume of Cu: PBEsol (360 eV, lengths × 0.9964) and RPBE (360 eV, lengths × 1.0269). Neighbours are an element's atoms up to 1.25 times as far as its nearest. A segregation energy is a form's energy less that of the guest's lowest form in the perfect crystal, so a negative one means that the boundary binds it. Whether the guest would dissolve or precipitate isn't tested.", "known_errors": "In our tests on 14 cases in metals, twice the area moved the lowest segregation energy by 0.04 eV on average (6% of the mean size, and at most 0.20 eV), and the change in the work of separation by 0.05 eV on average (5% of the mean size, and at most 0.39 eV). Harder searches on other potentials found a form over 0.05 eV lower, in the bulk or at the boundary, in none of 40 random cases, and on the faces in 1 of 40.", "lab_check": "This sort missed its lab check, of segregation energies in metals. Differences between guests' enthalpies in one metal were off by 0.43 eV, or 139% of their measured size. The median of three of our higher-energy boundaries stood for a polycrystal. Ours is the lowest site's energy at 0 K, while a measurement is made hot, and averages over many sites.", "clean_boundary": {"method": "r²SCAN", "crystal": "fcc", "sigma": 13, "disorientation_deg": 22.62, "energy_J_m2": 0.842, "excess_volume_A": 0.23, "work_of_separation_J_m2": 3.01, "roomiest_hole_radius_A": 1.97, "roomiest_hole_radius_in_the_bulk_A": 1.79, "repeat_in_coincidence_cells": 1, "found_by": "A search of 3,648 trials on interatomic potentials, ranked by the learned PET-MAD, varied the grains' slide, the boundary's number of atoms and its repeat, at the crystal's composition. r²SCAN relaxed the lowest candidates, and this is the lowest of those that ended soundly, or the simplest that ties with it. Another form lies within 3% of its energy."}, "in_the_perfect_crystal": [{"form": "in place of Cu", "r²SCAN": {"site_without_the_guest": {"neighbours": "12 Cu at a mean 2.53 Å", "Voronoi_volume_A3": 11.4}, "guest_to_neighbours_A": {"Cu": [2.55, 2.55, 2.55, 2.55, 2.55, 2.55, 2.55, 2.55, 2.55, 2.55, 2.55, 2.55]}, "guest_Voronoi_volume_A3": 11.7, "largest_move_of_the_host_A": 0.02, "guest_Bader_charge_e": 0.27}}], "at_the_boundary": [{"form": "in place of Cu, on the plane (the roomiest site)", "such_places_per_nm2": 4.34, "r²SCAN": {"site_without_the_guest": {"neighbours": "13 Cu at a mean 2.68 Å", "Voronoi_volume_A3": 13.4}, "guest_to_neighbours_A": {"Cu": [2.67, 2.67, 2.67, 2.67, 2.68, 2.68, 2.68, 2.68, 2.68, 2.69, 2.71, 2.79, 2.8]}, "guest_Voronoi_volume_A3": 13.8, "largest_move_of_the_host_A": 0.04, "guest_Bader_charge_e": 0.27, "segregation_energy_eV": -0.2}}, {"form": "in place of Cu, 1.7 Å from the plane", "such_places_per_nm2": 8.68, "r²SCAN": {"site_without_the_guest": {"neighbours": "11 Cu at a mean 2.56 Å", "Voronoi_volume_A3": 12.5}, "guest_to_neighbours_A": {"Cu": [2.41, 2.41, 2.46, 2.52, 2.52, 2.65, 2.65, 2.66, 2.69, 2.75, 2.75]}, "guest_Voronoi_volume_A3": 12.9, "largest_move_of_the_host_A": 0.05, "guest_Bader_charge_e": 0.28, "segregation_energy_eV": -0.11}}, {"form": "in place of Cu, 1.1 Å from the plane (the tightest site)", "such_places_per_nm2": 8.68, "r²SCAN": {"site_without_the_guest": {"neighbours": "10 Cu at a mean 2.46 Å", "Voronoi_volume_A3": 11.3}, "guest_to_neighbours_A": {"Cu": [2.29, 2.39, 2.43, 2.43, 2.48, 2.48, 2.54, 2.54, 2.58, 2.66]}, "guest_Voronoi_volume_A3": 11.7, "largest_move_of_the_host_A": 0.05, "guest_Bader_charge_e": 0.24, "segregation_energy_eV": -0.08}}, {"form": "in place of Cu, 1.3 Å from the plane", "such_places_per_nm2": 8.68, "r²SCAN": {"site_without_the_guest": {"neighbours": "12 Cu at a mean 2.56 Å", "Voronoi_volume_A3": 11.8}, "guest_to_neighbours_A": {"Cu": [2.47, 2.51, 2.51, 2.53, 2.53, 2.55, 2.56, 2.64, 2.66, 2.66, 2.67, 2.67]}, "guest_Voronoi_volume_A3": 12.1, "largest_move_of_the_host_A": 0.06, "guest_Bader_charge_e": 0.25, "segregation_energy_eV": -0.08}}, {"form": "in place of Cu, on the plane", "such_places_per_nm2": 4.34, "r²SCAN": {"site_without_the_guest": {"neighbours": "11 Cu at a mean 2.51 Å", "Voronoi_volume_A3": 11.8}, "guest_to_neighbours_A": {"Cu": [2.5, 2.5, 2.51, 2.51, 2.51, 2.51, 2.53, 2.53, 2.53, 2.53, 2.7]}, "guest_Voronoi_volume_A3": 12.1, "largest_move_of_the_host_A": 0.05, "guest_Bader_charge_e": 0.28, "segregation_energy_eV": -0.02}}, {"form": "in place of Cu, 2.7 Å from the plane", "such_places_per_nm2": 8.68, "r²SCAN": {"site_without_the_guest": {"neighbours": "12 Cu at a mean 2.55 Å", "Voronoi_volume_A3": 11.8}, "guest_to_neighbours_A": {"Cu": [2.5, 2.5, 2.52, 2.52, 2.53, 2.55, 2.59, 2.6, 2.61, 2.61, 2.64, 2.78]}, "guest_Voronoi_volume_A3": 12.1, "largest_move_of_the_host_A": 0.05, "guest_Bader_charge_e": 0.27, "segregation_energy_eV": -0.02}}], "lowest_form": {"segregation_energy_eV": {"r²SCAN": -0.2, "PBEsol": -0.22, "RPBE": -0.16}, "agreement": "The methods agree on the sign. In r²SCAN, PBEsol and RPBE the boundary binds the guest. They span 0.06 eV, or 27% of the largest."}, "cohesion": {"method": "The cell is parted at the weakest cut that was found for the clean boundary (others may be as weak) by 13 Å of vacuum, with a dipole correction, and relaxed. The change in the work of separation is the guest's energy on the faces less that in its lowest form at the boundary (Rice and Wang's measure), so a positive one strengthens it and a negative one embrittles it. This is ideal brittle parting, with no plasticity, and it matters only as far as the guest gathers there. r²SCAN relaxed 3 of the potential's forms on the faces.", "lab_check": "This sort passed its lab check, of the sign of a guest's effect on cohesion in metals. Most of those measurements are loose, and the size of the change is unchecked.", "with_the_guest_in_its_lowest_form_on_or_just_under_either_face": {"form": "added, 0.5 Å beyond the outermost plane of a face", "r²SCAN": {"guest_to_neighbours_A": {"Cu": [2.47, 2.47, 2.49, 2.5, 2.5, 2.51]}, "largest_move_of_the_host_A": 0.14, "guest_Bader_charge_e": 0.17, "change_in_work_function_eV": 0.06, "segregation_energy_eV": -0.51}, "change_in_work_of_separation_eV_per_guest": {"r²SCAN": -0.31, "PBEsol": -0.29, "RPBE": -0.23}, "at_this_coverage": {"r²SCAN": {"J_m2": -0.07, "percent_of_the_clean_work": -2.4}}, "agreement": "The methods agree on the sign. In r²SCAN, PBEsol and RPBE it lowers the work of separation of the boundary. They span 0.08 eV, or 26% of the largest."}, "with_the_guest_left_where_that_cut_finds_it": {"form": "in place of Cu, 0.3 Å beneath the outermost plane of a face, though open to the vacuum", "r²SCAN": {"site_without_the_guest": {"neighbours": "7 Cu at a mean 2.48 Å"}, "guest_to_neighbours_A": {"Cu": [2.49, 2.5, 2.52, 2.52, 2.54, 2.54, 2.59]}, "largest_move_of_the_host_A": 0.04, "guest_Bader_charge_e": 0.22, "change_in_work_function_eV": -0.01, "segregation_energy_eV": -0.45}, "change_in_work_of_separation_eV_per_guest": {"r²SCAN": -0.25, "PBEsol": -0.25, "RPBE": -0.18}, "at_this_coverage": {"r²SCAN": {"J_m2": -0.06, "percent_of_the_clean_work": -1.9}}, "agreement": "The methods agree on the sign. In r²SCAN, PBEsol and RPBE it lowers the work of this parting, which isn't the easiest. They span 0.07 eV, or 28% of the largest."}}, "structure": {"about": "The lowest form at the boundary, relaxed in r²SCAN, in Å, from the guest outwards. The boundary is normal to z.", "cell": [[5.363, 6.446, 0.0], [-5.363, 6.446, 0.0], [0.0, 0.0, 25.242]], "atoms": "Ga 0.00 0.00 0.00; Cu -1.80 1.51 -1.28; Cu 1.80 1.51 1.28; Cu -1.80 1.51 1.28; Cu 1.80 1.51 -1.28; Cu 0.00 -2.42 1.14; Cu 0.00 -2.42 -1.14; Cu -1.80 -0.92 1.77; Cu -1.80 -0.92 -1.77; Cu 1.80 -0.92 -1.77; Cu 1.80 -0.92 1.77; Cu 0.00 2.71 0.00; Cu 0.00 0.51 2.75; Cu 0.00 0.51 -2.75; Cu -3.59 0.01 0.00; Cu 3.59 0.00 0.00; Cu 0.00 3.01 2.46; Cu 0.00 3.01 -2.46; Cu 0.00 -1.92 3.45; Cu 0.00 -1.92 -3.45; Cu -1.78 -3.76 0.00; Cu 1.79 -3.76 0.00; Cu -3.58 0.51 -2.73; Cu -3.58 0.51 2.73; Cu 3.58 0.51 2.73; Cu 3.58 0.51 -2.73; Cu -1.79 4.03 -1.13; Cu -1.79 4.03 1.13; Cu 1.79 4.03 -1.13; Cu 1.79 4.03 1.13; Cu 1.79 -3.44 2.46; Cu -1.79 -3.44 2.46; Cu -1.79 -3.44 -2.46; Cu 1.79 -3.44 -2.46; Cu -1.79 2.00 3.82; Cu 1.79 2.00 3.82; Cu -1.79 2.00 -3.82; Cu 1.79 2.00 -3.82; Cu -1.79 -0.45 4.30; Cu 1.79 -0.45 4.30; Cu -1.79 -0.45 -4.30; Cu 1.79 -0.45 -4.30; Cu 0.00 -4.94 1.27; Cu 0.00 -4.94 -1.27; Cu -3.58 -1.92 3.44; Cu -3.58 -1.92 -3.45; Cu 3.58 -1.92 -3.45; Cu 3.58 -1.92 3.44; Cu 0.00 1.02 5.27; Cu 0.00 1.02 -5.27; Cu 0.00 5.52 1.74; Cu 0.00 5.52 -1.74; Cu 0.00 -4.45 3.82; Cu 0.00 -4.45 -3.82; Cu 1.79 -2.93 4.89; Cu -1.79 -2.94 4.89; Cu -1.79 -2.93 -4.89; Cu 1.79 -2.93 -4.89; Cu 0.00 3.51 4.89; Cu 0.00 3.51 -4.89; Cu 0.00 -1.44 5.87; Cu 0.00 -1.44 -5.87; Cu 3.58 1.02 5.27; Cu -3.58 1.02 5.27; Cu -3.58 1.02 -5.27; Cu 3.58 1.02 -5.27; Cu 1.79 0.03 6.77; Cu -1.79 0.03 6.77; Cu 1.79 0.03 -6.77; Cu -1.79 0.03 -6.77; Cu -3.58 -1.44 5.86; Cu 3.58 -1.44 5.86; Cu -3.58 -1.44 -5.86; Cu 3.58 -1.44 -5.86; Cu -1.79 2.52 6.32; Cu 1.79 2.52 6.32; Cu -1.79 2.52 -6.32; Cu 1.79 2.52 -6.32; Cu 0.00 5.99 4.29; Cu 0.00 5.99 -4.29; Cu 0.00 -3.93 6.32; Cu 0.00 -3.93 -6.32; Cu 0.00 1.52 7.74; Cu 0.00 1.52 -7.74; Cu -1.79 -2.43 7.37; Cu 1.79 -2.42 7.37; Cu 1.79 -2.42 -7.37; Cu -1.79 -2.43 -7.37; Cu 0.00 4.02 7.36; Cu 0.00 4.02 -7.37; Cu 0.00 -0.96 8.34; Cu 0.00 -0.96 -8.34; Cu 3.58 1.52 7.74; Cu -3.58 1.53 7.74; Cu -3.58 1.53 -7.74; Cu 3.58 1.52 -7.74; Cu -3.58 -0.96 8.34; Cu 3.58 -0.96 8.34; Cu -3.58 -0.96 -8.34; Cu 3.58 -0.96 -8.34; Cu 0.00 -6.42 6.77; Cu 0.00 -6.42 -6.77; Cu 1.79 0.51 9.18; Cu -1.79 0.51 9.18; Cu -1.79 0.51 -9.19; Cu 1.79 0.51 -9.19; Cu 0.00 -3.41 8.81; Cu 0.00 -3.41 -8.81; Cu 1.79 3.04 8.81; Cu -1.79 3.04 8.81; Cu -1.79 3.04 -8.81; Cu 1.79 3.04 -8.81; Cu -1.79 -1.91 9.91; Cu 1.79 -1.91 9.91; Cu -1.79 -1.91 -9.91; Cu 1.79 -1.91 -9.91; Cu 0.00 2.04 10.17; Cu 0.00 2.04 -10.17; Cu 0.00 -0.48 10.88; Cu 0.00 4.53 9.91; Cu 0.00 4.53 -9.91; Cu 0.00 -0.48 -10.89; Cu 0.00 -5.93 9.18; Cu 0.00 -5.94 -9.19; Cu 3.58 2.04 10.17; Cu -3.58 2.04 10.17; Cu -3.57 2.04 -10.17; Cu 3.58 2.04 -10.17; Cu -3.57 -0.48 10.88; Cu 3.58 -0.48 10.88; Cu -3.57 -0.48 -10.89; Cu 3.58 -0.48 -10.89; Cu -1.79 1.01 11.49; Cu 1.79 1.01 11.49; Cu -1.79 1.01 -11.49; Cu 1.79 1.01 -11.49; Cu 0.00 -2.91 11.35; Cu 0.00 -2.91 -11.35; Cu 1.79 3.54 11.35; Cu -1.79 3.54 11.35; Cu 1.79 3.54 -11.35; Cu -1.79 3.54 -11.35; Cu 0.00 -5.43 11.49; Cu 0.00 -5.43 -11.49; Cu -1.79 -1.41 12.62; Cu 1.79 -1.41 12.62; Cu 0.00 2.36 12.62; Cu -1.79 -4.09 12.62; Cu 1.79 -4.09 12.62; Cu 0.00 5.03 12.62"}, "run_times": ["relaxations with the learned potential PET-MAD, which propose the guest's sites, 3 runs (108 to 150 atoms): 125 to 245 s each on 16 vCPUs (AMD EPYC, Intel Xeon).", "r²SCAN relaxation, 4 runs (108 to 109 atoms): 95 to 474 s each on 8 vCPUs (AMD EPYC, Intel Xeon).", "r²SCAN single point, with a search for lower electronic states, in the DFT code, 10 runs (108 to 150 atoms): 354 to 1,245 s each on 16 vCPUs (AMD EPYC, Intel Xeon).", "PBEsol stresses of the perfect crystal, for its lattice, in the DFT code (1 atoms): 4 s on 16 vCPUs (AMD EPYC).", "PBEsol single point, with a search for lower electronic states, in the DFT code, 2 runs (108 atoms): 319 to 649 s each on 8 vCPUs (AMD EPYC, Intel Xeon).", "RPBE stresses of the perfect crystal, for its lattice, in the DFT code (1 atoms): 5 s on 16 vCPUs (AMD EPYC).", "RPBE single point, with a search for lower electronic states, in the DFT code, 2 runs (108 atoms): 466 to 507 s each on 8 vCPUs (AMD EPYC).", "r²SCAN relaxation, 8 runs (150 atoms): 131 to 279 s each on 16 vCPUs (AMD EPYC, Intel Xeon, Intel Xeon 6975P-C).", "PBEsol single point, with a search for lower electronic states, in the DFT code, 3 runs (150 to 151 atoms): 24 to 32 s each on one H100.", "PBEsol single point, with a search for lower electronic states, in the DFT code, 2 runs (150 atoms): 21 to 34 s each on one H200.", "RPBE single point, with a search for lower electronic states, in the DFT code, 3 runs (150 to 151 atoms): 32 to 40 s each on one H100.", "RPBE single point, with a search for lower electronic states, in the DFT code, 2 runs (150 atoms): 21 to 28 s each on one H200.", "r²SCAN relaxation (150 atoms): 16 s on one H200.", "r²SCAN relaxation, 4 runs (150 to 151 atoms): 13 to 19 s each on one H100.", "r²SCAN single point, with a search for lower electronic states, in the DFT code, 3 runs (150 to 151 atoms): 65 to 87 s each on one H100."]}